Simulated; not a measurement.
{"formula": "HfCrAs2", "space_group": "P-3m1", "property": "altermagnetism and spin splitting", "method": {"name": "r²SCAN", "program": "dft", "known_error": "Its classing of a given order agreed with a second analysis for all 137 antiferromagnets in our tests, so it is as sure as the calculated order and structure."}, "notes": ["The values leave out spin–orbit coupling.", "The remaining notes are on the crystal's structure and ground state.", "r²SCAN can give a metal moments that are too large, or that the real one lacks, and can choose the wrong order."], "values": {"is_altermagnet": false, "largest_spin_moment_within_a_sphere_μB": 3.03}, "structure": {"cell": {"a": 3.708, "c": 6.211}, "sites": [["Hf", "1a", 0, 0, 0], ["Cr", "1b", 0, 0, 0.5], ["As", "2d", "1/3", "2/3", 0.2709]], "relaxed_in": "r²SCAN", "starting_structure": "a guess, made by putting other elements into another crystal's structure, and relaxing or resizing it with learned potentials"}, "ground_state": {"method": "r²SCAN", "program": "dft", "energy_above_hull_meV_per_atom": 0, "magnetic_order": "antiferromagnetic"}, "notes_on_the_results": {"notes": ["In the calculated order, spins are parallel out to 3.71 Å, and opposed in all of the Cr–Cr pairs at 6.21 Å and in none at 6.42 Å. The real crystal's pattern can be another.", "It isn't an altermagnet, since a translation takes one spin's atoms to the other's, which makes the two spins' bands the same at every k-point. None of the orders that were searched is one."]}}